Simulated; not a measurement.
{"formula": "Rh3AgZn4", "space_group": "P4/mmm", "property": "Bader charges", "method": {"name": "r²SCAN, with Bader's analysis of the density", "program": "our DFT code", "known_error": "In our tests on over 100 crystals, our DFT code's and VASP's mean charges of an element differed by 0.01 e in the median, and by about 0.3 e at most, in perchlorates, where our DFT code's match a calculation with all the electrons."}, "notes": ["A Bader charge is not an oxidation state: in a salt it's usually smaller, and in an alloy it also counts how the atoms share the space.", "Our own script averages the atoms' charges, and gives any maximum of the density on a bond between two like atoms of a non-metal or metalloid to those atoms.", "Electrons between the atoms, as in an electride, count as an atom's unless the density has a maximum there."], "values": {"mean_charges_e": {"Rh": -0.54, "Ag": -0.14, "Zn": 0.44}, "mean_basin_volumes_Å3": {"Rh": 16.7, "Ag": 15.8, "Zn": 10.9}}, "structure": {"cell": {"a": 4.244, "c": 6.089}, "sites": [["Rh", "1a", 0, 0, 0], ["Rh", "1b", 0, 0, 0.5], ["Rh", "1c", 0.5, 0.5, 0], ["Ag", "1d", 0.5, 0.5, 0.5], ["Zn", "4i", 0, 0.5, 0.2393]], "relaxed_in": "r²SCAN", "starting_structure": "a guess, made by putting other elements into another crystal's structure, and relaxing or resizing it with learned potentials"}, "ground_state": {"method": "r²SCAN", "program": "our DFT code", "energy_above_hull_meV_per_atom": 0, "magnetic_order": "none"}, "run_times": {"this_property": ["Our DFT code, r²SCAN single point with Bader charges (8 atoms, 768 k-points): 23 s on 4 vCPUs (AMD EPYC)."]}}